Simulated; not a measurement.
{"series": "Core-level shifts of B in SiGe, ordered as zinc blende (the real alloy is random)", "what_changes": "its site, its partner and the charge", "about": "These values are gathered from the members' own records, and the series may have further members that aren't given here. A pair of members is compared in the methods that have both. The methods disagree on it if two put it in opposite orders, each by more than any stated margin, and it's otherwise too close to tell if one is within that margin. Signs are counted likewise. A percentage is null where the mean size is within the margin. Agreement between methods doesn't show that they're right.", "quantities": [{"quantity": "its B 1s shift, against the line of B_Ge(-1) in the same crystal, in eV", "methods_and_checks": ["Each is a ΔSCF shift in VASP, with a whole core hole, on r²SCAN's structure in a cell of 216 sites, and is positive for a higher binding energy. A small v is a vacancy. This method missed its lab check: r²SCAN's shifts of hosts' atoms were a mean 56% off those measured for the same bonds at surfaces, at interfaces and in films, mostly too large at charged defects and too small at neutral ones, and its shifts of guests were 89% off. That of Si–H in silicon had the wrong sign, and no metal's line was checked. In our test on one pair of gas molecules, the frozen core of this PAW file for B made the B 1s shift 7% larger than all-electron ΔSCF's in PySCF. With one k-point, atoms that should be alike beside a deep defect in silicon can differ in their places and shifts, and the most shifted of them is the one given. This host's narrow gap probably gives it the same error."], "members": [{"member": "B_Ge–H_i(0)", "note": "The B has 1 H at 1.35 Å and 3 Si at 2.07 Å. With the hole the lowest empty level lies only 0.17 eV in r²SCAN and 0.10 eV in PBEsol above the highest filled one, at this k-point, and the far atoms feel only part of the charge that they do of a hole in the perfect crystal (56% in PBEsol). So some charge may have fallen towards that hole, or another final state may lie close by, and this shift is less sure.", "r²SCAN": 0.86, "HSE06": 0.95, "PBEsol": 0.72}, {"member": "B_Ge–O_i(-1)", "note": "The B has 1 O at 1.41 Å and 3 Si at 2.09 Å.", "r²SCAN": 0.81, "HSE06": 0.76, "PBEsol": 0.74}, {"member": "B_Ge–P_Ge(0)", "note": "The B has 4 Si at 2.08 to 2.11 Å.", "r²SCAN": 0.34, "HSE06": 0.35, "PBEsol": 0.32}, {"member": "B_Ge–P_Si(0)", "note": "The B has 1 P at 2.07 Å and 3 Si at 2.11 Å.", "r²SCAN": 0.91, "HSE06": 0.93, "PBEsol": 0.84}, {"member": "B_Ge–Sb_Si(0)", "note": "The B has 3 Si at 2.08 Å and 1 Sb at 2.33 Å.", "r²SCAN": 0.62, "HSE06": 0.65, "PBEsol": 0.58}, {"member": "B_Si(-1)", "note": "The B has 4 Ge at 2.14 to 2.15 Å. In the search for starts, the same atoms had a lower state as another defect, so this one is metastable.", "r²SCAN": 0.4, "HSE06": 0.41, "PBEsol": 0.39}, {"member": "B_Si–O_i(-1)", "note": "The B has 4 Ge at 2.09 to 2.15 Å.", "r²SCAN": 0.33, "HSE06": 0.33, "PBEsol": 0.32}, {"member": "B_Si–Sb_Si(0)", "note": "The B has 4 Ge at 2.12 to 2.14 Å.", "r²SCAN": 0.69, "HSE06": 0.7, "PBEsol": 0.66}, {"member": "B_i(+1)", "note": "The B has 1 Si at 2.02 Å and 4 Ge at 2.15 to 2.34 Å.", "r²SCAN": 1.68, "HSE06": 1.71, "PBEsol": 1.55}, {"member": "B_i(-1)", "note": "The B has 3 Si at 2.01 to 2.06 Å and 1 Ge at 2.06 Å.", "r²SCAN": -0.61, "HSE06": -0.66, "PBEsol": -0.55}], "agreement": {"margin": 0.1, "all methods": {"on_each_member's_sign": {"agree": 10, "disagree": 0}, "on_each_pair's_order": {"agree": 36, "disagree": 0, "too_close_to_tell": 9}}, "HSE06 against r²SCAN": {"on_each_member's_sign": {"agree": 10, "disagree": 0}, "on_each_pair's_order": {"agree": 37, "disagree": 0, "too_close_to_tell": 8}, "mean_difference": 0.01, "mean_absolute_difference_as_percent_of_the_mean_size": 4.1, "mean_absolute_difference_in_changes_between_members_as_percent_of_their_mean_size": 7.0}, "PBEsol against r²SCAN": {"on_each_member's_sign": {"agree": 10, "disagree": 0}, "on_each_pair's_order": {"agree": 36, "disagree": 0, "too_close_to_tell": 9}, "mean_difference": -0.046, "mean_absolute_difference_as_percent_of_the_mean_size": 8.0, "mean_absolute_difference_in_changes_between_members_as_percent_of_their_mean_size": 10.9}}}]}